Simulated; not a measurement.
{"series": "Thermal ALD on Rh(100) with NH3", "what_changes": "the metal's precursor", "about": "These values are gathered from the members' own records, and the series may have further members that aren't given here. A pair of members is compared in the methods that have both. The methods disagree on it if two put it in opposite orders, each by more than any stated margin, and it's otherwise too close to tell if one is within that margin. Signs are counted likewise. A percentage is null where the mean size is within the margin. Agreement between methods doesn't show that they're right.", "quantities": [{"quantity": "the lowest temperature at which the film grows, limited or not, in K", "methods_and_checks": ["Our own mean-field simulations of thermal ALD on one face of the film, every 25 °C from 50 to 650 °C, with rate constants from plane-wave DFT: rev-vdW-DF2's structures and vibrations, and each functional's single points. Doses are 10 Pa of the precursor for 2 s and 100 Pa of each co-reactant for 10 s. optB88-vdW is close kin to rev-vdW-DF2, and RPBE has no dispersion, which can give a molecule a false barrier to landing. The model has only the film's own surface and buries free carbon only where a quantity says so, so it can miss the decomposition that ends a real window. It assumes that by-products never return, so that an uphill cycle can run, that a dose of Si or B limits itself, and that just one layer of a compound film can react in a cycle, and mixes freely. It also assumes that H and a co-reactant's own species don't crowd the precursor's, though in DFT's layers they do. Many windows rest on that, so a note gives rev-vdW-DF2's value with shared crowding where it differs. Each cycle has its own list of steps, whose choice can change a carbon-bearing precursor's growth hundreds of times, and decide whether there is any. A full layer can jam, since a step's products need their whole size in it, which can give a false lack of growth. Growth can be very sensitive to those sizes: making one residue 7% smaller cut one cycle's a hundredfold, and giving fragments that differ only in H their own sizes, in place of one, moved some onsets by over 200 K, in several functionals alike. Growth counts as the film's where it's near its composition, the precursor doesn't go on depositing with its residues, and no one foreign solid stays favoured, with over one atom a nm² of its foreign elements on the face, through all the doses (in unlimited growth, the precursor's) of the last cycle, or of most of the last ones where they swing. One usually is after some dose, so a real film may be impure. Growth doesn't count as self-limited where a longer dose of the precursor, or of a co-reactant with Al or Zn, was found to raise the deposit steeply, to several layers. All four functionals put every checked deposition from a halide, a carbonyl or RuO4 too far uphill, by about half of its enthalpy's mean size, so a lack of growth, or etching, may be false even where they agree. This model missed our pass mark against published processes (70% of each outcome right, and temperatures within 50 K, better than guessing their median and 75% in order). So did an earlier version, whose cases guided its changes. It ran at its own doses, on flat faces, and is fitted to no case, but wasn't built blind to any. Growth counted, self-limited or not, at any temperature that the paper tried, unless one foreign solid stayed favoured. The figures are rev-vdW-DF2's. Its new cases are too few for a pass. Of 6 processes that grew the metal, it grew it in 3, but all of those are just old cases with one more dose. In 6 that grew an oxide or a nitride, it grew no metal, but nothing else either. For 7 precursors, its temperatures of decomposition were a mean 219 K from the published ones (42% of the absolute temperature; +162 K with its sign), or 120 K (23%; +40 K) if their carbon can become graphite, against 85 K for guessing their median. Many of the published ones are only upper bounds, and one is disputed. On the old cases, which are no test of the changes, it grew the metal in 19 of the 24 that did (RPBE in 4, and rev-vdW-DF2 in 2 if every adsorbate crowds every other), and wrongly in 3 of the 11 that didn't. It was off by 78 K (16%; +58 K) in 18 lowest reported temperatures of growth, against 47 K for guessing, and by 267 K (50%; +255 K) in 8 of decomposition, or 126 K (24%; +37 K) with graphite, against 86 K. Temperatures outside 50 to 650 °C count as those ends, and without graphite 9 of the 15 precursors didn't decompose below 650 °C. Most of the processes that grew the metal burn the ligands of Ru, Rh or Ir, and none confirms the model's growth from a chloride, or of a silicide or an aluminide. The model also missed our pass mark on published processes for Co, Cu, Ni, Pt, W and four nitrides, with no silicide or aluminide among them. They were listed beforehand, but the model was then changed after runs on closely related cycles, and a few weren't calculated. In rev-vdW-DF2 it grew the metal in 13 of 15 that did (7 if every adsorbate crowds every other, and 4 in RPBE), though two of those were only a Cu precursor's own decomposition. The count stayed at 13 until more of nitrogen's steps were added, which made it 14, but that came after these results had been seen, so the gain is no test. It grew the metal in just 2 of 12 more that had been set aside as poorer tests. It grew a conducting nitride in 2 of 10 that did, and only from 450 °C. Of 28 that gave an oxide, another nitride or nothing, it wrongly grew the conductor in 11 (4 with that crowding), and nothing in 14. With O₂ or O₃ as the only co-reactant, all 12 processes of Co, Cu, Ni and W really gave oxides, but it gave the metal in 7. It was off by a mean 122 K (23% of the absolute temperature; +89 K with its sign) in 11 lowest reported temperatures of growth, most of all on the nitrides, against 79 K for guessing their median. In 11 temperatures of decomposition, many only bounds and none on Cu or Ni, it was off by 264 K (51%; +264 K), or 135 K (26%; +84 K) with graphite, against 66 K. Those figures count as 650 °C the 2 that didn't grow below that, and the 7 that didn't decompose (1 with graphite)."], "members": [{"member": "Rh(C2H4)2(acac)", "note": "None up to 923 K in RPBE. With shared crowding, 823 K. The cycles already deposit from 723 K in optB88-vdW (solid C), and only the favouring of that solid keeps this from counting. How much of it would form wasn't calculated. At 450 °C rev-vdW-DF2 favours solid C after Rh(C2H4)2(acac), by 0.64 eV an atom. The model keeps such atoms on top, for another dose to remove, so a real film may be less pure, or that solid. The precursor's carbon has no sink in the model's main runs, so any that stays shuts the face, and limits the growth by assumption. A lack of deposition by the precursor alone, or a window's upper end, is therefore no sign that it's stable. In the other limit, if its carbon can also become graphite with no barrier, which may be too easy, the precursor alone first goes on depositing at 175 °C in rev-vdW-DF2. Only bare C atoms and chains become graphite, so any other fragments can jam the face, and delay that by over 100 K. Near or below the simulated amounts of N*, DFT's layers rebuild the face or react, so their saturation is unsure, and a real face may go on reacting.", "rev-vdW-DF2": 723.0, "r²SCAN+rVV10": 748.0, "optB88-vdW": 773.0}, {"member": "Rh(C2H4)2Cp", "note": "With shared crowding, none. The cycles already deposit from 698 K in rev-vdW-DF2 (solid C), 723 K in r²SCAN+rVV10 (solid C), 723 K in optB88-vdW (solid C) and 823 K in RPBE (solid C), and only the favouring of that solid keeps this from counting. How much of it would form wasn't calculated. As the precursor lands, a ligand already lets go of much of its hold on the metal, so its binding includes that, and its first barriers aren't those of the whole molecule. Whether a search finds such a form is partly chance, and can make similar precursors' binding differ by over 2 eV. The precursor's carbon has no sink in the model's main runs, so any that stays shuts the face, and limits the growth by assumption. A lack of deposition by the precursor alone, or a window's upper end, is therefore no sign that it's stable. In the other limit, if its carbon can also become graphite with no barrier, which may be too easy, the precursor alone first goes on depositing at 225 °C in rev-vdW-DF2. Only bare C atoms and chains become graphite, so any other fragments can jam the face, and delay that by over 100 K. Near or below the simulated amounts of C* and N*, DFT's layers rebuild the face or react, so their saturation is unsure, and a real face may go on reacting.", "rev-vdW-DF2": 773.0, "r²SCAN+rVV10": 773.0, "optB88-vdW": 798.0, "RPBE": 848.0}, {"member": "Rh(CH2CHCH2)(CO)2", "note": "With shared crowding, none. The cycles already deposit from 698 K in rev-vdW-DF2 (solid C), 698 K in r²SCAN+rVV10 (solid C), 698 K in optB88-vdW (solid C) and 823 K in RPBE (solid C), and only the favouring of that solid keeps this from counting. How much of it would form wasn't calculated. The precursor's carbon has no sink in the model's main runs, so any that stays shuts the face, and limits the growth by assumption. A lack of deposition by the precursor alone, or a window's upper end, is therefore no sign that it's stable. In the other limit, if its carbon can also become graphite with no barrier, which may be too easy, the precursor alone first goes on depositing at 175 °C in rev-vdW-DF2. Only bare C atoms and chains become graphite, so any other fragments can jam the face, and delay that by over 100 K. Near or below the simulated amounts of C* and N*, DFT's layers rebuild the face or react, so their saturation is unsure, and a real face may go on reacting.", "rev-vdW-DF2": 773.0, "r²SCAN+rVV10": 773.0, "optB88-vdW": 798.0, "RPBE": 848.0}, {"member": "Rh(CH2CHCH2)3", "note": "With shared crowding, none. The cycles already deposit from 723 K in rev-vdW-DF2 (solid C), 723 K in r²SCAN+rVV10 (solid C) and 723 K in optB88-vdW (solid C), and only the favouring of that solid keeps this from counting. How much of it would form wasn't calculated. As the precursor lands, a ligand already lets go of much of its hold on the metal, so its binding includes that, and its first barriers aren't those of the whole molecule. Whether a search finds such a form is partly chance, and can make similar precursors' binding differ by over 2 eV. The precursor's carbon has no sink in the model's main runs, so any that stays shuts the face, and limits the growth by assumption. A lack of deposition by the precursor alone, or a window's upper end, is therefore no sign that it's stable. In the other limit, if its carbon can also become graphite with no barrier, which may be too easy, the precursor alone first goes on depositing at 200 °C in rev-vdW-DF2. Only bare C atoms and chains become graphite, so any other fragments can jam the face, and delay that by over 100 K. Near or below the simulated amounts of C* and N*, DFT's layers rebuild the face or react, so their saturation is unsure, and a real face may go on reacting.", "rev-vdW-DF2": 748.0, "r²SCAN+rVV10": 773.0, "optB88-vdW": 798.0, "RPBE": 848.0}, {"member": "Rh(CH2CHCHCH2)Cp", "note": "With shared crowding, none. The cycles already deposit from 698 K in rev-vdW-DF2 (solid C), 723 K in r²SCAN+rVV10 (solid C) and 723 K in optB88-vdW (solid C), and only the favouring of that solid keeps this from counting. How much of it would form wasn't calculated. As the precursor lands, a ligand already lets go of much of its hold on the metal, so its binding includes that, and its first barriers aren't those of the whole molecule. Whether a search finds such a form is partly chance, and can make similar precursors' binding differ by over 2 eV. The precursor's carbon has no sink in the model's main runs, so any that stays shuts the face, and limits the growth by assumption. A lack of deposition by the precursor alone, or a window's upper end, is therefore no sign that it's stable. In the other limit, if its carbon can also become graphite with no barrier, which may be too easy, the precursor alone first goes on depositing at 275 °C in rev-vdW-DF2. Only bare C atoms and chains become graphite, so any other fragments can jam the face, and delay that by over 100 K. Near or below the simulated amounts of C* and N*, DFT's layers rebuild the face or react, so their saturation is unsure, and a real face may go on reacting.", "rev-vdW-DF2": 773.0, "r²SCAN+rVV10": 773.0, "optB88-vdW": 798.0, "RPBE": 848.0}, {"member": "Rh(EtCp)(chd)", "note": "None up to 923 K in RPBE. With shared crowding, 923 K. The cycles already deposit from 723 K in rev-vdW-DF2 (solid C), 723 K in r²SCAN+rVV10 (solid C) and 748 K in optB88-vdW (solid C), and only the favouring of that solid keeps this from counting. How much of it would form wasn't calculated. The precursor's carbon has no sink in the model's main runs, so any that stays shuts the face, and limits the growth by assumption. A lack of deposition by the precursor alone, or a window's upper end, is therefore no sign that it's stable. In the other limit, if its carbon can also become graphite with no barrier, which may be too easy, the precursor alone first goes on depositing at 275 °C in rev-vdW-DF2. Only bare C atoms and chains become graphite, so any other fragments can jam the face, and delay that by over 100 K. Near or below the simulated amounts of N*, DFT's layers rebuild the face or react, so their saturation is unsure, and a real face may go on reacting.", "rev-vdW-DF2": 748.0, "r²SCAN+rVV10": 773.0, "optB88-vdW": 798.0}, {"member": "Rh(EtCp)(cod)", "note": "None up to 923 K in RPBE. With shared crowding, none. The cycles already deposit from 748 K in optB88-vdW (solid C), and only the favouring of that solid keeps this from counting. How much of it would form wasn't calculated. At 475 °C rev-vdW-DF2 favours solid C after Rh(EtCp)(cod), by 0.66 eV an atom. The model keeps such atoms on top, for another dose to remove, so a real film may be less pure, or that solid. The precursor's carbon has no sink in the model's main runs, so any that stays shuts the face, and limits the growth by assumption. A lack of deposition by the precursor alone, or a window's upper end, is therefore no sign that it's stable. In the other limit, if its carbon can also become graphite with no barrier, which may be too easy, the precursor alone first goes on depositing at 275 °C in rev-vdW-DF2. Only bare C atoms and chains become graphite, so any other fragments can jam the face, and delay that by over 100 K. At 500 °C in optB88-vdW the cycles don't settle, but swing, and their mean is given. Such swings need the model's uniform layer, and may not be real. Near or below the simulated amounts of N*, DFT's layers rebuild the face or react, so their saturation is unsure, and a real face may go on reacting.", "rev-vdW-DF2": 748.0, "r²SCAN+rVV10": 748.0, "optB88-vdW": 773.0}, {"member": "Rh(MeCp)(chd)", "note": "None up to 923 K in RPBE. With shared crowding, 898 K. The cycles already deposit from 723 K in r²SCAN+rVV10 (solid C) and 723 K in optB88-vdW (solid C), and only the favouring of that solid keeps this from counting. How much of it would form wasn't calculated. At 450 °C rev-vdW-DF2 favours solid C after Rh(MeCp)(chd), by 0.66 eV an atom. The model keeps such atoms on top, for another dose to remove, so a real film may be less pure, or that solid. The precursor's carbon has no sink in the model's main runs, so any that stays shuts the face, and limits the growth by assumption. A lack of deposition by the precursor alone, or a window's upper end, is therefore no sign that it's stable. In the other limit, if its carbon can also become graphite with no barrier, which may be too easy, the precursor alone first goes on depositing at 275 °C in rev-vdW-DF2. Only bare C atoms and chains become graphite, so any other fragments can jam the face, and delay that by over 100 K. Near or below the simulated amounts of N*, DFT's layers rebuild the face or react, so their saturation is unsure, and a real face may go on reacting.", "rev-vdW-DF2": 723.0, "r²SCAN+rVV10": 773.0, "optB88-vdW": 798.0}, {"member": "Rh(acac)(CO)2", "note": "With shared crowding, 823 K. The cycles already deposit from 698 K in rev-vdW-DF2 (solid C), 698 K in r²SCAN+rVV10 (solid C) and 698 K in optB88-vdW (solid C), and only the favouring of that solid keeps this from counting. How much of it would form wasn't calculated. The precursor's carbon has no sink in the model's main runs, so any that stays shuts the face, and limits the growth by assumption. A lack of deposition by the precursor alone, or a window's upper end, is therefore no sign that it's stable. Only bare C atoms and chains become graphite, so any other fragments can jam the face, and delay that by over 100 K. Near or below the simulated amounts of C* and N*, DFT's layers rebuild the face or react, so their saturation is unsure, and a real face may go on reacting.", "rev-vdW-DF2": 748.0, "r²SCAN+rVV10": 773.0, "optB88-vdW": 798.0, "RPBE": 823.0}, {"member": "Rh(acac)(cod)", "note": "None up to 923 K in RPBE. With shared crowding, none. The cycles already deposit from 748 K in optB88-vdW (solid C), and only the favouring of that solid keeps this from counting. How much of it would form wasn't calculated. At 475 °C rev-vdW-DF2 favours solid C after Rh(acac)(cod), by 0.65 eV an atom. The model keeps such atoms on top, for another dose to remove, so a real film may be less pure, or that solid. The precursor's carbon has no sink in the model's main runs, so any that stays shuts the face, and limits the growth by assumption. A lack of deposition by the precursor alone, or a window's upper end, is therefore no sign that it's stable. In the other limit, if its carbon can also become graphite with no barrier, which may be too easy, the precursor alone first goes on depositing at 275 °C in rev-vdW-DF2. Only bare C atoms and chains become graphite, so any other fragments can jam the face, and delay that by over 100 K. At 400 °C in optB88-vdW the cycles don't settle, but swing, and their mean is given. Such swings need the model's uniform layer, and may not be real. Near or below the simulated amounts of N*, DFT's layers rebuild the face or react, so their saturation is unsure, and a real face may go on reacting.", "rev-vdW-DF2": 748.0, "r²SCAN+rVV10": 773.0, "optB88-vdW": 798.0}, {"member": "Rh(acac)3", "note": "None up to 923 K in RPBE. With shared crowding, 798 K. The cycles already deposit from 748 K in optB88-vdW (solid C), and only the favouring of that solid keeps this from counting. How much of it would form wasn't calculated. At 450 °C rev-vdW-DF2 favours solid C after Rh(acac)3, by 0.27 eV an atom. The model keeps such atoms on top, for another dose to remove, so a real film may be less pure, or that solid. The precursor's carbon has no sink in the model's main runs, so any that stays shuts the face, and limits the growth by assumption. A lack of deposition by the precursor alone, or a window's upper end, is therefore no sign that it's stable. In the other limit, if its carbon can also become graphite with no barrier, which may be too easy, the precursor alone first goes on depositing at 225 °C in rev-vdW-DF2. Only bare C atoms and chains become graphite, so any other fragments can jam the face, and delay that by over 100 K. Near or below the simulated amounts of N*, DFT's layers rebuild the face or react, so their saturation is unsure, and a real face may go on reacting.", "rev-vdW-DF2": 723.0, "r²SCAN+rVV10": 773.0, "optB88-vdW": 773.0}, {"member": "Rh(cod)Cp", "note": "None up to 923 K in RPBE. With shared crowding, 898 K. The cycles already deposit from 748 K in optB88-vdW (solid C), and only the favouring of that solid keeps this from counting. How much of it would form wasn't calculated. At 475 °C rev-vdW-DF2 favours solid C after Rh(cod)Cp, by 0.66 eV an atom. The model keeps such atoms on top, for another dose to remove, so a real film may be less pure, or that solid. The precursor's carbon has no sink in the model's main runs, so any that stays shuts the face, and limits the growth by assumption. A lack of deposition by the precursor alone, or a window's upper end, is therefore no sign that it's stable. In the other limit, if its carbon can also become graphite with no barrier, which may be too easy, the precursor alone first goes on depositing at 275 °C in rev-vdW-DF2. Only bare C atoms and chains become graphite, so any other fragments can jam the face, and delay that by over 100 K. Near or below the simulated amounts of N*, DFT's layers rebuild the face or react, so their saturation is unsure, and a real face may go on reacting.", "rev-vdW-DF2": 748.0, "r²SCAN+rVV10": 773.0, "optB88-vdW": 798.0}, {"member": "Rh(hfac)(CO)2", "note": "With shared crowding, none. The cycles already deposit from 698 K in r²SCAN+rVV10 (solid C) and 723 K in optB88-vdW (solid C), and only the favouring of that solid keeps this from counting. How much of it would form wasn't calculated. At 425 °C rev-vdW-DF2 favours solid C after Rh(hfac)(CO)2, by 0.60 eV an atom. The model keeps such atoms on top, for another dose to remove, so a real film may be less pure, or that solid. The precursor's carbon has no sink in the model's main runs, so any that stays shuts the face, and limits the growth by assumption. A lack of deposition by the precursor alone, or a window's upper end, is therefore no sign that it's stable. In the other limit, if its carbon can also become graphite with no barrier, which may be too easy, the precursor alone still stops up to 650 °C in rev-vdW-DF2. Other residues, or fragments that don't reach bare C, can still shut the face, so that is no sign of stability either. At 400 °C in optB88-vdW the cycles don't settle, but swing, and their mean is given. Such swings need the model's uniform layer, and may not be real. Near or below the simulated amounts of N*, DFT's layers rebuild the face or react, so their saturation is unsure, and a real face may go on reacting.", "rev-vdW-DF2": 698.0, "r²SCAN+rVV10": 748.0, "optB88-vdW": 773.0, "RPBE": 823.0}, {"member": "RhCp(CO)2", "note": "With shared crowding, none. The cycles already deposit from 698 K in rev-vdW-DF2 (solid C), 723 K in r²SCAN+rVV10 (solid C), 723 K in optB88-vdW (solid C) and 823 K in RPBE (solid C), and only the favouring of that solid keeps this from counting. How much of it would form wasn't calculated. As the precursor lands, a ligand already lets go of much of its hold on the metal, so its binding includes that, and its first barriers aren't those of the whole molecule. Whether a search finds such a form is partly chance, and can make similar precursors' binding differ by over 2 eV. The precursor's carbon has no sink in the model's main runs, so any that stays shuts the face, and limits the growth by assumption. A lack of deposition by the precursor alone, or a window's upper end, is therefore no sign that it's stable. In the other limit, if its carbon can also become graphite with no barrier, which may be too easy, the precursor alone first goes on depositing at 250 °C in rev-vdW-DF2. Only bare C atoms and chains become graphite, so any other fragments can jam the face, and delay that by over 100 K. Near or below the simulated amounts of C* and N*, DFT's layers rebuild the face or react, so their saturation is unsure, and a real face may go on reacting.", "rev-vdW-DF2": 773.0, "r²SCAN+rVV10": 773.0, "optB88-vdW": 798.0, "RPBE": 848.0}, {"member": "[RhCl(CO)2]2", "note": "With shared crowding, 473 K. Its outcome depends on steps whose tops weren't found. The precursor's carbon has no sink in the model's main runs, so any that stays shuts the face, and limits the growth by assumption. A lack of deposition by the precursor alone, or a window's upper end, is therefore no sign that it's stable. In the other limit, if its carbon can also become graphite with no barrier, which may be too easy, the precursor alone first goes on depositing at 200 °C in rev-vdW-DF2. Only bare C atoms and chains become graphite, so any other fragments can jam the face, and delay that by over 100 K. RhCl3 (which is assumed to be as volatile as RhI3) leaves as fast as its vapour pressure in the model allows at 475 to 575 °C in rev-vdW-DF2; 550 to 650 °C in r²SCAN+rVV10; 525 to 650 °C in optB88-vdW. That rate is an upper bound, and the pressure can be several powers of ten off, so any etching, onset or end of growth there is unsure. Near or below the simulated amounts of N*, DFT's layers rebuild the face or react, so their saturation is unsure, and a real face may go on reacting.", "rev-vdW-DF2": 448.0, "r²SCAN+rVV10": 448.0, "optB88-vdW": 423.0, "RPBE": 448.0}, {"member": "[RhCl(PF3)2]2", "note": "With shared crowding, 623 K. Its outcome depends on steps whose tops weren't found. Near or below the simulated amounts of N*, DFT's layers rebuild the face or react, so their saturation is unsure, and a real face may go on reacting.", "rev-vdW-DF2": 473.0, "r²SCAN+rVV10": 448.0, "optB88-vdW": 498.0, "RPBE": 523.0}], "agreement": {"margin": 25.0, "all methods but RPBE": {"on_each_member's_sign": {"agree": 16, "disagree": 0}, "on_each_pair's_order": {"agree": 28, "disagree": 0, "too_close_to_tell": 92}}, "all methods": {"on_each_member's_sign": {"agree": 16, "disagree": 0}, "on_each_pair's_order": {"agree": 28, "disagree": 0, "too_close_to_tell": 92}}, "r²SCAN+rVV10 against rev-vdW-DF2": {"on_each_member's_sign": {"agree": 16, "disagree": 0}, "on_each_pair's_order": {"agree": 28, "disagree": 0, "too_close_to_tell": 92}, "mean_difference": 17.2, "mean_absolute_difference_as_percent_of_the_mean_size": 2.9, "mean_absolute_difference_in_changes_between_members_as_percent_of_their_mean_size": 28.3}, "optB88-vdW against rev-vdW-DF2": {"on_each_member's_sign": {"agree": 16, "disagree": 0}, "on_each_pair's_order": {"agree": 28, "disagree": 0, "too_close_to_tell": 92}, "mean_difference": 39.1, "mean_absolute_difference_as_percent_of_the_mean_size": 5.9, "mean_absolute_difference_in_changes_between_members_as_percent_of_their_mean_size": 29.2}, "RPBE against rev-vdW-DF2": {"on_each_member's_sign": {"agree": 9, "disagree": 0}, "on_each_pair's_order": {"agree": 14, "disagree": 0, "too_close_to_tell": 22}, "mean_difference": 72.2, "mean_absolute_difference_as_percent_of_the_mean_size": 10.5, "mean_absolute_difference_in_changes_between_members_as_percent_of_their_mean_size": 27.4}}}, {"quantity": "the lowest temperature at which the precursor by itself goes on depositing its metal, or a carbide, nitride, oxide or phosphide of it, in K", "methods_and_checks": ["Our own mean-field simulations of thermal ALD on one face of the film, every 25 °C from 50 to 650 °C, with rate constants from plane-wave DFT: rev-vdW-DF2's structures and vibrations, and each functional's single points. Doses are 10 Pa of the precursor for 2 s and 100 Pa of each co-reactant for 10 s. optB88-vdW is close kin to rev-vdW-DF2, and RPBE has no dispersion, which can give a molecule a false barrier to landing. The model has only the film's own surface and buries free carbon only where a quantity says so, so it can miss the decomposition that ends a real window. It assumes that by-products never return, so that an uphill cycle can run, that a dose of Si or B limits itself, and that just one layer of a compound film can react in a cycle, and mixes freely. It also assumes that H and a co-reactant's own species don't crowd the precursor's, though in DFT's layers they do. Many windows rest on that, so a note gives rev-vdW-DF2's value with shared crowding where it differs. Each cycle has its own list of steps, whose choice can change a carbon-bearing precursor's growth hundreds of times, and decide whether there is any. A full layer can jam, since a step's products need their whole size in it, which can give a false lack of growth. Growth can be very sensitive to those sizes: making one residue 7% smaller cut one cycle's a hundredfold, and giving fragments that differ only in H their own sizes, in place of one, moved some onsets by over 200 K, in several functionals alike. Growth counts as the film's where it's near its composition, the precursor doesn't go on depositing with its residues, and no one foreign solid stays favoured, with over one atom a nm² of its foreign elements on the face, through all the doses (in unlimited growth, the precursor's) of the last cycle, or of most of the last ones where they swing. One usually is after some dose, so a real film may be impure. Growth doesn't count as self-limited where a longer dose of the precursor, or of a co-reactant with Al or Zn, was found to raise the deposit steeply, to several layers. All four functionals put every checked deposition from a halide, a carbonyl or RuO4 too far uphill, by about half of its enthalpy's mean size, so a lack of growth, or etching, may be false even where they agree. This model missed our pass mark against published processes (70% of each outcome right, and temperatures within 50 K, better than guessing their median and 75% in order). So did an earlier version, whose cases guided its changes. It ran at its own doses, on flat faces, and is fitted to no case, but wasn't built blind to any. Growth counted, self-limited or not, at any temperature that the paper tried, unless one foreign solid stayed favoured. The figures are rev-vdW-DF2's. Its new cases are too few for a pass. Of 6 processes that grew the metal, it grew it in 3, but all of those are just old cases with one more dose. In 6 that grew an oxide or a nitride, it grew no metal, but nothing else either. For 7 precursors, its temperatures of decomposition were a mean 219 K from the published ones (42% of the absolute temperature; +162 K with its sign), or 120 K (23%; +40 K) if their carbon can become graphite, against 85 K for guessing their median. Many of the published ones are only upper bounds, and one is disputed. On the old cases, which are no test of the changes, it grew the metal in 19 of the 24 that did (RPBE in 4, and rev-vdW-DF2 in 2 if every adsorbate crowds every other), and wrongly in 3 of the 11 that didn't. It was off by 78 K (16%; +58 K) in 18 lowest reported temperatures of growth, against 47 K for guessing, and by 267 K (50%; +255 K) in 8 of decomposition, or 126 K (24%; +37 K) with graphite, against 86 K. Temperatures outside 50 to 650 °C count as those ends, and without graphite 9 of the 15 precursors didn't decompose below 650 °C. Most of the processes that grew the metal burn the ligands of Ru, Rh or Ir, and none confirms the model's growth from a chloride, or of a silicide or an aluminide. The model also missed our pass mark on published processes for Co, Cu, Ni, Pt, W and four nitrides, with no silicide or aluminide among them. They were listed beforehand, but the model was then changed after runs on closely related cycles, and a few weren't calculated. In rev-vdW-DF2 it grew the metal in 13 of 15 that did (7 if every adsorbate crowds every other, and 4 in RPBE), though two of those were only a Cu precursor's own decomposition. The count stayed at 13 until more of nitrogen's steps were added, which made it 14, but that came after these results had been seen, so the gain is no test. It grew the metal in just 2 of 12 more that had been set aside as poorer tests. It grew a conducting nitride in 2 of 10 that did, and only from 450 °C. Of 28 that gave an oxide, another nitride or nothing, it wrongly grew the conductor in 11 (4 with that crowding), and nothing in 14. With O₂ or O₃ as the only co-reactant, all 12 processes of Co, Cu, Ni and W really gave oxides, but it gave the metal in 7. It was off by a mean 122 K (23% of the absolute temperature; +89 K with its sign) in 11 lowest reported temperatures of growth, most of all on the nitrides, against 79 K for guessing their median. In 11 temperatures of decomposition, many only bounds and none on Cu or Ni, it was off by 264 K (51%; +264 K), or 135 K (26%; +84 K) with graphite, against 66 K. Those figures count as 650 °C the 2 that didn't grow below that, and the 7 that didn't decompose (1 with graphite)."], "members": [{"member": "Rh(C2H4)2(acac)", "note": "No temperature can be given in rev-vdW-DF2, r²SCAN+rVV10, optB88-vdW and RPBE. The precursor's carbon has no sink in the model's main runs, so any that stays shuts the face, and limits the growth by assumption. A lack of deposition by the precursor alone, or a window's upper end, is therefore no sign that it's stable. In the other limit, if its carbon can also become graphite with no barrier, which may be too easy, the precursor alone first goes on depositing at 175 °C in rev-vdW-DF2. Only bare C atoms and chains become graphite, so any other fragments can jam the face, and delay that by over 100 K."}, {"member": "Rh(C2H4)2Cp", "note": "No temperature can be given in rev-vdW-DF2, r²SCAN+rVV10, optB88-vdW and RPBE. As the precursor lands, a ligand already lets go of much of its hold on the metal, so its binding includes that, and its first barriers aren't those of the whole molecule. Whether a search finds such a form is partly chance, and can make similar precursors' binding differ by over 2 eV. The precursor's carbon has no sink in the model's main runs, so any that stays shuts the face, and limits the growth by assumption. A lack of deposition by the precursor alone, or a window's upper end, is therefore no sign that it's stable. In the other limit, if its carbon can also become graphite with no barrier, which may be too easy, the precursor alone first goes on depositing at 225 °C in rev-vdW-DF2. Only bare C atoms and chains become graphite, so any other fragments can jam the face, and delay that by over 100 K. Near or below the simulated amounts of C*, DFT's layers rebuild the face or react, so their saturation is unsure, and a real face may go on reacting."}, {"member": "Rh(CH2CHCH2)(CO)2", "note": "No temperature can be given in rev-vdW-DF2, r²SCAN+rVV10, optB88-vdW and RPBE. The precursor's carbon has no sink in the model's main runs, so any that stays shuts the face, and limits the growth by assumption. A lack of deposition by the precursor alone, or a window's upper end, is therefore no sign that it's stable. In the other limit, if its carbon can also become graphite with no barrier, which may be too easy, the precursor alone first goes on depositing at 175 °C in rev-vdW-DF2. Only bare C atoms and chains become graphite, so any other fragments can jam the face, and delay that by over 100 K. Near or below the simulated amounts of C*, DFT's layers rebuild the face or react, so their saturation is unsure, and a real face may go on reacting."}, {"member": "Rh(CH2CHCH2)3", "note": "No temperature can be given in rev-vdW-DF2, r²SCAN+rVV10, optB88-vdW and RPBE. As the precursor lands, a ligand already lets go of much of its hold on the metal, so its binding includes that, and its first barriers aren't those of the whole molecule. Whether a search finds such a form is partly chance, and can make similar precursors' binding differ by over 2 eV. The precursor's carbon has no sink in the model's main runs, so any that stays shuts the face, and limits the growth by assumption. A lack of deposition by the precursor alone, or a window's upper end, is therefore no sign that it's stable. In the other limit, if its carbon can also become graphite with no barrier, which may be too easy, the precursor alone first goes on depositing at 200 °C in rev-vdW-DF2. Only bare C atoms and chains become graphite, so any other fragments can jam the face, and delay that by over 100 K. Near or below the simulated amounts of C*, DFT's layers rebuild the face or react, so their saturation is unsure, and a real face may go on reacting."}, {"member": "Rh(CH2CHCHCH2)Cp", "note": "No temperature can be given in rev-vdW-DF2, r²SCAN+rVV10, optB88-vdW and RPBE. As the precursor lands, a ligand already lets go of much of its hold on the metal, so its binding includes that, and its first barriers aren't those of the whole molecule. Whether a search finds such a form is partly chance, and can make similar precursors' binding differ by over 2 eV. The precursor's carbon has no sink in the model's main runs, so any that stays shuts the face, and limits the growth by assumption. A lack of deposition by the precursor alone, or a window's upper end, is therefore no sign that it's stable. In the other limit, if its carbon can also become graphite with no barrier, which may be too easy, the precursor alone first goes on depositing at 275 °C in rev-vdW-DF2. Only bare C atoms and chains become graphite, so any other fragments can jam the face, and delay that by over 100 K. Near or below the simulated amounts of C*, DFT's layers rebuild the face or react, so their saturation is unsure, and a real face may go on reacting."}, {"member": "Rh(EtCp)(chd)", "note": "No temperature can be given in rev-vdW-DF2, r²SCAN+rVV10, optB88-vdW and RPBE. The precursor's carbon has no sink in the model's main runs, so any that stays shuts the face, and limits the growth by assumption. A lack of deposition by the precursor alone, or a window's upper end, is therefore no sign that it's stable. In the other limit, if its carbon can also become graphite with no barrier, which may be too easy, the precursor alone first goes on depositing at 275 °C in rev-vdW-DF2. Only bare C atoms and chains become graphite, so any other fragments can jam the face, and delay that by over 100 K."}, {"member": "Rh(EtCp)(cod)", "note": "No temperature can be given in rev-vdW-DF2, r²SCAN+rVV10, optB88-vdW and RPBE. The precursor's carbon has no sink in the model's main runs, so any that stays shuts the face, and limits the growth by assumption. A lack of deposition by the precursor alone, or a window's upper end, is therefore no sign that it's stable. In the other limit, if its carbon can also become graphite with no barrier, which may be too easy, the precursor alone first goes on depositing at 275 °C in rev-vdW-DF2. Only bare C atoms and chains become graphite, so any other fragments can jam the face, and delay that by over 100 K."}, {"member": "Rh(MeCp)(chd)", "note": "No temperature can be given in rev-vdW-DF2, r²SCAN+rVV10, optB88-vdW and RPBE. The precursor's carbon has no sink in the model's main runs, so any that stays shuts the face, and limits the growth by assumption. A lack of deposition by the precursor alone, or a window's upper end, is therefore no sign that it's stable. In the other limit, if its carbon can also become graphite with no barrier, which may be too easy, the precursor alone first goes on depositing at 275 °C in rev-vdW-DF2. Only bare C atoms and chains become graphite, so any other fragments can jam the face, and delay that by over 100 K."}, {"member": "Rh(acac)(CO)2", "note": "No temperature can be given in rev-vdW-DF2, r²SCAN+rVV10, optB88-vdW and RPBE. The precursor's carbon has no sink in the model's main runs, so any that stays shuts the face, and limits the growth by assumption. A lack of deposition by the precursor alone, or a window's upper end, is therefore no sign that it's stable. Only bare C atoms and chains become graphite, so any other fragments can jam the face, and delay that by over 100 K. Near or below the simulated amounts of C*, DFT's layers rebuild the face or react, so their saturation is unsure, and a real face may go on reacting."}, {"member": "Rh(acac)(cod)", "note": "No temperature can be given in rev-vdW-DF2, r²SCAN+rVV10, optB88-vdW and RPBE. The precursor's carbon has no sink in the model's main runs, so any that stays shuts the face, and limits the growth by assumption. A lack of deposition by the precursor alone, or a window's upper end, is therefore no sign that it's stable. In the other limit, if its carbon can also become graphite with no barrier, which may be too easy, the precursor alone first goes on depositing at 275 °C in rev-vdW-DF2. Only bare C atoms and chains become graphite, so any other fragments can jam the face, and delay that by over 100 K."}, {"member": "Rh(acac)3", "note": "No temperature can be given in rev-vdW-DF2, r²SCAN+rVV10, optB88-vdW and RPBE. The precursor's carbon has no sink in the model's main runs, so any that stays shuts the face, and limits the growth by assumption. A lack of deposition by the precursor alone, or a window's upper end, is therefore no sign that it's stable. In the other limit, if its carbon can also become graphite with no barrier, which may be too easy, the precursor alone first goes on depositing at 225 °C in rev-vdW-DF2. Only bare C atoms and chains become graphite, so any other fragments can jam the face, and delay that by over 100 K."}, {"member": "Rh(cod)Cp", "note": "No temperature can be given in rev-vdW-DF2, r²SCAN+rVV10, optB88-vdW and RPBE. The precursor's carbon has no sink in the model's main runs, so any that stays shuts the face, and limits the growth by assumption. A lack of deposition by the precursor alone, or a window's upper end, is therefore no sign that it's stable. In the other limit, if its carbon can also become graphite with no barrier, which may be too easy, the precursor alone first goes on depositing at 275 °C in rev-vdW-DF2. Only bare C atoms and chains become graphite, so any other fragments can jam the face, and delay that by over 100 K."}, {"member": "Rh(hfac)(CO)2", "note": "No temperature can be given in rev-vdW-DF2, r²SCAN+rVV10, optB88-vdW and RPBE. The precursor's carbon has no sink in the model's main runs, so any that stays shuts the face, and limits the growth by assumption. A lack of deposition by the precursor alone, or a window's upper end, is therefore no sign that it's stable. In the other limit, if its carbon can also become graphite with no barrier, which may be too easy, the precursor alone still stops up to 650 °C in rev-vdW-DF2. Other residues, or fragments that don't reach bare C, can still shut the face, so that is no sign of stability either."}, {"member": "RhCp(CO)2", "note": "No temperature can be given in rev-vdW-DF2, r²SCAN+rVV10, optB88-vdW and RPBE. As the precursor lands, a ligand already lets go of much of its hold on the metal, so its binding includes that, and its first barriers aren't those of the whole molecule. Whether a search finds such a form is partly chance, and can make similar precursors' binding differ by over 2 eV. The precursor's carbon has no sink in the model's main runs, so any that stays shuts the face, and limits the growth by assumption. A lack of deposition by the precursor alone, or a window's upper end, is therefore no sign that it's stable. In the other limit, if its carbon can also become graphite with no barrier, which may be too easy, the precursor alone first goes on depositing at 250 °C in rev-vdW-DF2. Only bare C atoms and chains become graphite, so any other fragments can jam the face, and delay that by over 100 K. Near or below the simulated amounts of C*, DFT's layers rebuild the face or react, so their saturation is unsure, and a real face may go on reacting."}, {"member": "[RhCl(CO)2]2", "note": "Its outcome depends on steps whose tops weren't found. The precursor's carbon has no sink in the model's main runs, so any that stays shuts the face, and limits the growth by assumption. A lack of deposition by the precursor alone, or a window's upper end, is therefore no sign that it's stable. In the other limit, if its carbon can also become graphite with no barrier, which may be too easy, the precursor alone first goes on depositing at 200 °C in rev-vdW-DF2. Only bare C atoms and chains become graphite, so any other fragments can jam the face, and delay that by over 100 K. RhCl3 (which is assumed to be as volatile as RhI3) leaves as fast as its vapour pressure in the model allows at 475 to 575 °C in rev-vdW-DF2; 550 to 650 °C in r²SCAN+rVV10; 525 to 650 °C in optB88-vdW. That rate is an upper bound, and the pressure can be several powers of ten off, so any etching, onset or end of growth there is unsure.", "rev-vdW-DF2": 473.0, "r²SCAN+rVV10": 548.0, "optB88-vdW": 473.0, "RPBE": 448.0}, {"member": "[RhCl(PF3)2]2", "note": "Its outcome depends on steps whose tops weren't found.", "rev-vdW-DF2": 623.0, "r²SCAN+rVV10": 698.0, "optB88-vdW": 648.0, "RPBE": 598.0}], "agreement": {"margin": 25.0, "all methods but RPBE": {"on_each_member's_sign": {"agree": 2, "disagree": 0}, "on_each_pair's_order": {"agree": 1, "disagree": 0}}, "all methods": {"on_each_member's_sign": {"agree": 2, "disagree": 0}, "on_each_pair's_order": {"agree": 1, "disagree": 0}}, "r²SCAN+rVV10 against rev-vdW-DF2": {"on_each_member's_sign": {"agree": 2, "disagree": 0}, "on_each_pair's_order": {"agree": 1, "disagree": 0}, "mean_difference": 75.0, "mean_absolute_difference_as_percent_of_the_mean_size": 13.7, "mean_absolute_difference_in_changes_between_members_as_percent_of_their_mean_size": 0.0}, "optB88-vdW against rev-vdW-DF2": {"on_each_member's_sign": {"agree": 2, "disagree": 0}, "on_each_pair's_order": {"agree": 1, "disagree": 0}, "mean_difference": 12.5, "mean_absolute_difference_as_percent_of_the_mean_size": 2.3, "mean_absolute_difference_in_changes_between_members_as_percent_of_their_mean_size": 16.7}, "RPBE against rev-vdW-DF2": {"on_each_member's_sign": {"agree": 2, "disagree": 0}, "on_each_pair's_order": {"agree": 1, "disagree": 0}, "mean_difference": -25.0, "mean_absolute_difference_as_percent_of_the_mean_size": 4.6, "mean_absolute_difference_in_changes_between_members_as_percent_of_their_mean_size": 0.0}}}, {"quantity": "the lowest temperature at which one dose of the precursor by itself leaves a C atom a nm² in broken ligands, in K", "methods_and_checks": ["Our own mean-field simulations of thermal ALD on one face of the film, every 25 °C from 50 to 650 °C, with rate constants from plane-wave DFT: rev-vdW-DF2's structures and vibrations, and each functional's single points. Doses are 10 Pa of the precursor for 2 s and 100 Pa of each co-reactant for 10 s. optB88-vdW is close kin to rev-vdW-DF2, and RPBE has no dispersion, which can give a molecule a false barrier to landing. The model has only the film's own surface and buries free carbon only where a quantity says so, so it can miss the decomposition that ends a real window. It assumes that by-products never return, so that an uphill cycle can run, that a dose of Si or B limits itself, and that just one layer of a compound film can react in a cycle, and mixes freely. It also assumes that H and a co-reactant's own species don't crowd the precursor's, though in DFT's layers they do. Many windows rest on that, so a note gives rev-vdW-DF2's value with shared crowding where it differs. Each cycle has its own list of steps, whose choice can change a carbon-bearing precursor's growth hundreds of times, and decide whether there is any. A full layer can jam, since a step's products need their whole size in it, which can give a false lack of growth. Growth can be very sensitive to those sizes: making one residue 7% smaller cut one cycle's a hundredfold, and giving fragments that differ only in H their own sizes, in place of one, moved some onsets by over 200 K, in several functionals alike. Growth counts as the film's where it's near its composition, the precursor doesn't go on depositing with its residues, and no one foreign solid stays favoured, with over one atom a nm² of its foreign elements on the face, through all the doses (in unlimited growth, the precursor's) of the last cycle, or of most of the last ones where they swing. One usually is after some dose, so a real film may be impure. Growth doesn't count as self-limited where a longer dose of the precursor, or of a co-reactant with Al or Zn, was found to raise the deposit steeply, to several layers. All four functionals put every checked deposition from a halide, a carbonyl or RuO4 too far uphill, by about half of its enthalpy's mean size, so a lack of growth, or etching, may be false even where they agree. This model missed our pass mark against published processes (70% of each outcome right, and temperatures within 50 K, better than guessing their median and 75% in order). So did an earlier version, whose cases guided its changes. It ran at its own doses, on flat faces, and is fitted to no case, but wasn't built blind to any. Growth counted, self-limited or not, at any temperature that the paper tried, unless one foreign solid stayed favoured. The figures are rev-vdW-DF2's. Its new cases are too few for a pass. Of 6 processes that grew the metal, it grew it in 3, but all of those are just old cases with one more dose. In 6 that grew an oxide or a nitride, it grew no metal, but nothing else either. For 7 precursors, its temperatures of decomposition were a mean 219 K from the published ones (42% of the absolute temperature; +162 K with its sign), or 120 K (23%; +40 K) if their carbon can become graphite, against 85 K for guessing their median. Many of the published ones are only upper bounds, and one is disputed. On the old cases, which are no test of the changes, it grew the metal in 19 of the 24 that did (RPBE in 4, and rev-vdW-DF2 in 2 if every adsorbate crowds every other), and wrongly in 3 of the 11 that didn't. It was off by 78 K (16%; +58 K) in 18 lowest reported temperatures of growth, against 47 K for guessing, and by 267 K (50%; +255 K) in 8 of decomposition, or 126 K (24%; +37 K) with graphite, against 86 K. Temperatures outside 50 to 650 °C count as those ends, and without graphite 9 of the 15 precursors didn't decompose below 650 °C. Most of the processes that grew the metal burn the ligands of Ru, Rh or Ir, and none confirms the model's growth from a chloride, or of a silicide or an aluminide. The model also missed our pass mark on published processes for Co, Cu, Ni, Pt, W and four nitrides, with no silicide or aluminide among them. They were listed beforehand, but the model was then changed after runs on closely related cycles, and a few weren't calculated. In rev-vdW-DF2 it grew the metal in 13 of 15 that did (7 if every adsorbate crowds every other, and 4 in RPBE), though two of those were only a Cu precursor's own decomposition. The count stayed at 13 until more of nitrogen's steps were added, which made it 14, but that came after these results had been seen, so the gain is no test. It grew the metal in just 2 of 12 more that had been set aside as poorer tests. It grew a conducting nitride in 2 of 10 that did, and only from 450 °C. Of 28 that gave an oxide, another nitride or nothing, it wrongly grew the conductor in 11 (4 with that crowding), and nothing in 14. With O₂ or O₃ as the only co-reactant, all 12 processes of Co, Cu, Ni and W really gave oxides, but it gave the metal in 7. It was off by a mean 122 K (23% of the absolute temperature; +89 K with its sign) in 11 lowest reported temperatures of growth, most of all on the nitrides, against 79 K for guessing their median. In 11 temperatures of decomposition, many only bounds and none on Cu or Ni, it was off by 264 K (51%; +264 K), or 135 K (26%; +84 K) with graphite, against 66 K. Those figures count as 650 °C the 2 that didn't grow below that, and the 7 that didn't decompose (1 with graphite)."], "members": [{"member": "Rh(C2H4)2(acac)", "note": "None up to 923 K in RPBE. Perhaps lower in rev-vdW-DF2, r²SCAN+rVV10 and optB88-vdW. The precursor's carbon has no sink in the model's main runs, so any that stays shuts the face, and limits the growth by assumption. A lack of deposition by the precursor alone, or a window's upper end, is therefore no sign that it's stable. In the other limit, if its carbon can also become graphite with no barrier, which may be too easy, the precursor alone first goes on depositing at 175 °C in rev-vdW-DF2. Only bare C atoms and chains become graphite, so any other fragments can jam the face, and delay that by over 100 K.", "rev-vdW-DF2": 323.0, "r²SCAN+rVV10": 323.0, "optB88-vdW": 323.0}, {"member": "Rh(C2H4)2Cp", "note": "Perhaps lower in rev-vdW-DF2, r²SCAN+rVV10 and optB88-vdW. As the precursor lands, a ligand already lets go of much of its hold on the metal, so its binding includes that, and its first barriers aren't those of the whole molecule. Whether a search finds such a form is partly chance, and can make similar precursors' binding differ by over 2 eV. The precursor's carbon has no sink in the model's main runs, so any that stays shuts the face, and limits the growth by assumption. A lack of deposition by the precursor alone, or a window's upper end, is therefore no sign that it's stable. In the other limit, if its carbon can also become graphite with no barrier, which may be too easy, the precursor alone first goes on depositing at 225 °C in rev-vdW-DF2. Only bare C atoms and chains become graphite, so any other fragments can jam the face, and delay that by over 100 K. Near or below the simulated amounts of C*, DFT's layers rebuild the face or react, so their saturation is unsure, and a real face may go on reacting.", "rev-vdW-DF2": 323.0, "r²SCAN+rVV10": 323.0, "optB88-vdW": 323.0, "RPBE": 373.0}, {"member": "Rh(CH2CHCH2)(CO)2", "note": "Perhaps lower in rev-vdW-DF2, r²SCAN+rVV10, optB88-vdW and RPBE. The precursor's carbon has no sink in the model's main runs, so any that stays shuts the face, and limits the growth by assumption. A lack of deposition by the precursor alone, or a window's upper end, is therefore no sign that it's stable. In the other limit, if its carbon can also become graphite with no barrier, which may be too easy, the precursor alone first goes on depositing at 175 °C in rev-vdW-DF2. Only bare C atoms and chains become graphite, so any other fragments can jam the face, and delay that by over 100 K. Near or below the simulated amounts of C*, DFT's layers rebuild the face or react, so their saturation is unsure, and a real face may go on reacting.", "rev-vdW-DF2": 323.0, "r²SCAN+rVV10": 323.0, "optB88-vdW": 323.0, "RPBE": 323.0}, {"member": "Rh(CH2CHCH2)3", "note": "Perhaps lower in rev-vdW-DF2, r²SCAN+rVV10, optB88-vdW and RPBE. As the precursor lands, a ligand already lets go of much of its hold on the metal, so its binding includes that, and its first barriers aren't those of the whole molecule. Whether a search finds such a form is partly chance, and can make similar precursors' binding differ by over 2 eV. The precursor's carbon has no sink in the model's main runs, so any that stays shuts the face, and limits the growth by assumption. A lack of deposition by the precursor alone, or a window's upper end, is therefore no sign that it's stable. In the other limit, if its carbon can also become graphite with no barrier, which may be too easy, the precursor alone first goes on depositing at 200 °C in rev-vdW-DF2. Only bare C atoms and chains become graphite, so any other fragments can jam the face, and delay that by over 100 K. Near or below the simulated amounts of C*, DFT's layers rebuild the face or react, so their saturation is unsure, and a real face may go on reacting.", "rev-vdW-DF2": 323.0, "r²SCAN+rVV10": 323.0, "optB88-vdW": 323.0, "RPBE": 323.0}, {"member": "Rh(CH2CHCHCH2)Cp", "note": "Perhaps lower in rev-vdW-DF2, r²SCAN+rVV10, optB88-vdW and RPBE. As the precursor lands, a ligand already lets go of much of its hold on the metal, so its binding includes that, and its first barriers aren't those of the whole molecule. Whether a search finds such a form is partly chance, and can make similar precursors' binding differ by over 2 eV. The precursor's carbon has no sink in the model's main runs, so any that stays shuts the face, and limits the growth by assumption. A lack of deposition by the precursor alone, or a window's upper end, is therefore no sign that it's stable. In the other limit, if its carbon can also become graphite with no barrier, which may be too easy, the precursor alone first goes on depositing at 275 °C in rev-vdW-DF2. Only bare C atoms and chains become graphite, so any other fragments can jam the face, and delay that by over 100 K. Near or below the simulated amounts of C*, DFT's layers rebuild the face or react, so their saturation is unsure, and a real face may go on reacting.", "rev-vdW-DF2": 323.0, "r²SCAN+rVV10": 323.0, "optB88-vdW": 323.0, "RPBE": 323.0}, {"member": "Rh(EtCp)(chd)", "note": "None up to 923 K in RPBE. Perhaps lower in rev-vdW-DF2, r²SCAN+rVV10 and optB88-vdW. The precursor's carbon has no sink in the model's main runs, so any that stays shuts the face, and limits the growth by assumption. A lack of deposition by the precursor alone, or a window's upper end, is therefore no sign that it's stable. In the other limit, if its carbon can also become graphite with no barrier, which may be too easy, the precursor alone first goes on depositing at 275 °C in rev-vdW-DF2. Only bare C atoms and chains become graphite, so any other fragments can jam the face, and delay that by over 100 K.", "rev-vdW-DF2": 323.0, "r²SCAN+rVV10": 323.0, "optB88-vdW": 323.0}, {"member": "Rh(EtCp)(cod)", "note": "Perhaps lower in rev-vdW-DF2, r²SCAN+rVV10 and optB88-vdW. The precursor's carbon has no sink in the model's main runs, so any that stays shuts the face, and limits the growth by assumption. A lack of deposition by the precursor alone, or a window's upper end, is therefore no sign that it's stable. In the other limit, if its carbon can also become graphite with no barrier, which may be too easy, the precursor alone first goes on depositing at 275 °C in rev-vdW-DF2. Only bare C atoms and chains become graphite, so any other fragments can jam the face, and delay that by over 100 K.", "rev-vdW-DF2": 323.0, "r²SCAN+rVV10": 323.0, "optB88-vdW": 323.0, "RPBE": 873.0}, {"member": "Rh(MeCp)(chd)", "note": "None up to 923 K in RPBE. Perhaps lower in rev-vdW-DF2, r²SCAN+rVV10 and optB88-vdW. The precursor's carbon has no sink in the model's main runs, so any that stays shuts the face, and limits the growth by assumption. A lack of deposition by the precursor alone, or a window's upper end, is therefore no sign that it's stable. In the other limit, if its carbon can also become graphite with no barrier, which may be too easy, the precursor alone first goes on depositing at 275 °C in rev-vdW-DF2. Only bare C atoms and chains become graphite, so any other fragments can jam the face, and delay that by over 100 K.", "rev-vdW-DF2": 323.0, "r²SCAN+rVV10": 323.0, "optB88-vdW": 323.0}, {"member": "Rh(acac)(CO)2", "note": "Perhaps lower in rev-vdW-DF2, r²SCAN+rVV10, optB88-vdW and RPBE. The precursor's carbon has no sink in the model's main runs, so any that stays shuts the face, and limits the growth by assumption. A lack of deposition by the precursor alone, or a window's upper end, is therefore no sign that it's stable. Only bare C atoms and chains become graphite, so any other fragments can jam the face, and delay that by over 100 K. Near or below the simulated amounts of C*, DFT's layers rebuild the face or react, so their saturation is unsure, and a real face may go on reacting.", "rev-vdW-DF2": 323.0, "r²SCAN+rVV10": 323.0, "optB88-vdW": 323.0, "RPBE": 323.0}, {"member": "Rh(acac)(cod)", "note": "None up to 923 K in RPBE. Perhaps lower in rev-vdW-DF2, r²SCAN+rVV10 and optB88-vdW. The precursor's carbon has no sink in the model's main runs, so any that stays shuts the face, and limits the growth by assumption. A lack of deposition by the precursor alone, or a window's upper end, is therefore no sign that it's stable. In the other limit, if its carbon can also become graphite with no barrier, which may be too easy, the precursor alone first goes on depositing at 275 °C in rev-vdW-DF2. Only bare C atoms and chains become graphite, so any other fragments can jam the face, and delay that by over 100 K.", "rev-vdW-DF2": 323.0, "r²SCAN+rVV10": 323.0, "optB88-vdW": 323.0}, {"member": "Rh(acac)3", "note": "None up to 923 K in RPBE. Perhaps lower in rev-vdW-DF2, r²SCAN+rVV10 and optB88-vdW. The precursor's carbon has no sink in the model's main runs, so any that stays shuts the face, and limits the growth by assumption. A lack of deposition by the precursor alone, or a window's upper end, is therefore no sign that it's stable. In the other limit, if its carbon can also become graphite with no barrier, which may be too easy, the precursor alone first goes on depositing at 225 °C in rev-vdW-DF2. Only bare C atoms and chains become graphite, so any other fragments can jam the face, and delay that by over 100 K.", "rev-vdW-DF2": 323.0, "r²SCAN+rVV10": 323.0, "optB88-vdW": 323.0}, {"member": "Rh(cod)Cp", "note": "None up to 923 K in RPBE. Perhaps lower in rev-vdW-DF2, r²SCAN+rVV10 and optB88-vdW. The precursor's carbon has no sink in the model's main runs, so any that stays shuts the face, and limits the growth by assumption. A lack of deposition by the precursor alone, or a window's upper end, is therefore no sign that it's stable. In the other limit, if its carbon can also become graphite with no barrier, which may be too easy, the precursor alone first goes on depositing at 275 °C in rev-vdW-DF2. Only bare C atoms and chains become graphite, so any other fragments can jam the face, and delay that by over 100 K.", "rev-vdW-DF2": 323.0, "r²SCAN+rVV10": 323.0, "optB88-vdW": 323.0}, {"member": "Rh(hfac)(CO)2", "note": "Perhaps lower in rev-vdW-DF2, r²SCAN+rVV10, optB88-vdW and RPBE. The precursor's carbon has no sink in the model's main runs, so any that stays shuts the face, and limits the growth by assumption. A lack of deposition by the precursor alone, or a window's upper end, is therefore no sign that it's stable. In the other limit, if its carbon can also become graphite with no barrier, which may be too easy, the precursor alone still stops up to 650 °C in rev-vdW-DF2. Other residues, or fragments that don't reach bare C, can still shut the face, so that is no sign of stability either.", "rev-vdW-DF2": 323.0, "r²SCAN+rVV10": 323.0, "optB88-vdW": 323.0, "RPBE": 323.0}, {"member": "RhCp(CO)2", "note": "Perhaps lower in rev-vdW-DF2 and RPBE. As the precursor lands, a ligand already lets go of much of its hold on the metal, so its binding includes that, and its first barriers aren't those of the whole molecule. Whether a search finds such a form is partly chance, and can make similar precursors' binding differ by over 2 eV. The precursor's carbon has no sink in the model's main runs, so any that stays shuts the face, and limits the growth by assumption. A lack of deposition by the precursor alone, or a window's upper end, is therefore no sign that it's stable. In the other limit, if its carbon can also become graphite with no barrier, which may be too easy, the precursor alone first goes on depositing at 250 °C in rev-vdW-DF2. Only bare C atoms and chains become graphite, so any other fragments can jam the face, and delay that by over 100 K. Near or below the simulated amounts of C*, DFT's layers rebuild the face or react, so their saturation is unsure, and a real face may go on reacting.", "rev-vdW-DF2": 323.0, "r²SCAN+rVV10": 348.0, "optB88-vdW": 348.0, "RPBE": 323.0}, {"member": "[RhCl(CO)2]2", "note": "None up to 923 K in rev-vdW-DF2, r²SCAN+rVV10, optB88-vdW and RPBE. Its outcome depends on steps whose tops weren't found. The precursor's carbon has no sink in the model's main runs, so any that stays shuts the face, and limits the growth by assumption. A lack of deposition by the precursor alone, or a window's upper end, is therefore no sign that it's stable. In the other limit, if its carbon can also become graphite with no barrier, which may be too easy, the precursor alone first goes on depositing at 200 °C in rev-vdW-DF2. Only bare C atoms and chains become graphite, so any other fragments can jam the face, and delay that by over 100 K. RhCl3 (which is assumed to be as volatile as RhI3) leaves as fast as its vapour pressure in the model allows at 475 to 575 °C in rev-vdW-DF2; 550 to 650 °C in r²SCAN+rVV10; 525 to 650 °C in optB88-vdW. That rate is an upper bound, and the pressure can be several powers of ten off, so any etching, onset or end of growth there is unsure."}], "agreement": {"margin": 25.0, "all methods but RPBE": {"on_each_member's_sign": {"agree": 14, "disagree": 0}, "on_each_pair's_order": {"agree": 0, "disagree": 0, "too_close_to_tell": 91}}, "all methods": {"on_each_member's_sign": {"agree": 14, "disagree": 0}, "on_each_pair's_order": {"agree": 0, "disagree": 0, "too_close_to_tell": 91}}, "r²SCAN+rVV10 against rev-vdW-DF2": {"on_each_member's_sign": {"agree": 14, "disagree": 0}, "on_each_pair's_order": {"agree": 0, "disagree": 0, "too_close_to_tell": 91}, "mean_difference": 1.79, "mean_absolute_difference_as_percent_of_the_mean_size": 0.6, "mean_absolute_difference_in_changes_between_members_as_percent_of_their_mean_size": null}, "optB88-vdW against rev-vdW-DF2": {"on_each_member's_sign": {"agree": 14, "disagree": 0}, "on_each_pair's_order": {"agree": 0, "disagree": 0, "too_close_to_tell": 91}, "mean_difference": 1.79, "mean_absolute_difference_as_percent_of_the_mean_size": 0.6, "mean_absolute_difference_in_changes_between_members_as_percent_of_their_mean_size": null}, "RPBE against rev-vdW-DF2": {"on_each_member's_sign": {"agree": 8, "disagree": 0}, "on_each_pair's_order": {"agree": 0, "disagree": 0, "too_close_to_tell": 28}, "mean_difference": 75.0, "mean_absolute_difference_as_percent_of_the_mean_size": 23.2, "mean_absolute_difference_in_changes_between_members_as_percent_of_their_mean_size": null}}}, {"quantity": "the lowest temperature at which the precursor by itself goes on depositing if its carbon can also become graphite with no barrier, in K", "methods_and_checks": ["Our own mean-field simulations of thermal ALD on one face of the film, every 25 °C from 50 to 650 °C, with rate constants from plane-wave DFT: rev-vdW-DF2's structures and vibrations, and each functional's single points. Doses are 10 Pa of the precursor for 2 s and 100 Pa of each co-reactant for 10 s. optB88-vdW is close kin to rev-vdW-DF2, and RPBE has no dispersion, which can give a molecule a false barrier to landing. The model has only the film's own surface and buries free carbon only where a quantity says so, so it can miss the decomposition that ends a real window. It assumes that by-products never return, so that an uphill cycle can run, that a dose of Si or B limits itself, and that just one layer of a compound film can react in a cycle, and mixes freely. It also assumes that H and a co-reactant's own species don't crowd the precursor's, though in DFT's layers they do. Many windows rest on that, so a note gives rev-vdW-DF2's value with shared crowding where it differs. Each cycle has its own list of steps, whose choice can change a carbon-bearing precursor's growth hundreds of times, and decide whether there is any. A full layer can jam, since a step's products need their whole size in it, which can give a false lack of growth. Growth can be very sensitive to those sizes: making one residue 7% smaller cut one cycle's a hundredfold, and giving fragments that differ only in H their own sizes, in place of one, moved some onsets by over 200 K, in several functionals alike. Growth counts as the film's where it's near its composition, the precursor doesn't go on depositing with its residues, and no one foreign solid stays favoured, with over one atom a nm² of its foreign elements on the face, through all the doses (in unlimited growth, the precursor's) of the last cycle, or of most of the last ones where they swing. One usually is after some dose, so a real film may be impure. Growth doesn't count as self-limited where a longer dose of the precursor, or of a co-reactant with Al or Zn, was found to raise the deposit steeply, to several layers. All four functionals put every checked deposition from a halide, a carbonyl or RuO4 too far uphill, by about half of its enthalpy's mean size, so a lack of growth, or etching, may be false even where they agree. This model missed our pass mark against published processes (70% of each outcome right, and temperatures within 50 K, better than guessing their median and 75% in order). So did an earlier version, whose cases guided its changes. It ran at its own doses, on flat faces, and is fitted to no case, but wasn't built blind to any. Growth counted, self-limited or not, at any temperature that the paper tried, unless one foreign solid stayed favoured. The figures are rev-vdW-DF2's. Its new cases are too few for a pass. Of 6 processes that grew the metal, it grew it in 3, but all of those are just old cases with one more dose. In 6 that grew an oxide or a nitride, it grew no metal, but nothing else either. For 7 precursors, its temperatures of decomposition were a mean 219 K from the published ones (42% of the absolute temperature; +162 K with its sign), or 120 K (23%; +40 K) if their carbon can become graphite, against 85 K for guessing their median. Many of the published ones are only upper bounds, and one is disputed. On the old cases, which are no test of the changes, it grew the metal in 19 of the 24 that did (RPBE in 4, and rev-vdW-DF2 in 2 if every adsorbate crowds every other), and wrongly in 3 of the 11 that didn't. It was off by 78 K (16%; +58 K) in 18 lowest reported temperatures of growth, against 47 K for guessing, and by 267 K (50%; +255 K) in 8 of decomposition, or 126 K (24%; +37 K) with graphite, against 86 K. Temperatures outside 50 to 650 °C count as those ends, and without graphite 9 of the 15 precursors didn't decompose below 650 °C. Most of the processes that grew the metal burn the ligands of Ru, Rh or Ir, and none confirms the model's growth from a chloride, or of a silicide or an aluminide. The model also missed our pass mark on published processes for Co, Cu, Ni, Pt, W and four nitrides, with no silicide or aluminide among them. They were listed beforehand, but the model was then changed after runs on closely related cycles, and a few weren't calculated. In rev-vdW-DF2 it grew the metal in 13 of 15 that did (7 if every adsorbate crowds every other, and 4 in RPBE), though two of those were only a Cu precursor's own decomposition. The count stayed at 13 until more of nitrogen's steps were added, which made it 14, but that came after these results had been seen, so the gain is no test. It grew the metal in just 2 of 12 more that had been set aside as poorer tests. It grew a conducting nitride in 2 of 10 that did, and only from 450 °C. Of 28 that gave an oxide, another nitride or nothing, it wrongly grew the conductor in 11 (4 with that crowding), and nothing in 14. With O₂ or O₃ as the only co-reactant, all 12 processes of Co, Cu, Ni and W really gave oxides, but it gave the metal in 7. It was off by a mean 122 K (23% of the absolute temperature; +89 K with its sign) in 11 lowest reported temperatures of growth, most of all on the nitrides, against 79 K for guessing their median. In 11 temperatures of decomposition, many only bounds and none on Cu or Ni, it was off by 264 K (51%; +264 K), or 135 K (26%; +84 K) with graphite, against 66 K. Those figures count as 650 °C the 2 that didn't grow below that, and the 7 that didn't decompose (1 with graphite)."], "members": [{"member": "Rh(C2H4)2(acac)", "note": "No temperature can be given in RPBE. The precursor's carbon has no sink in the model's main runs, so any that stays shuts the face, and limits the growth by assumption. A lack of deposition by the precursor alone, or a window's upper end, is therefore no sign that it's stable. In the other limit, if its carbon can also become graphite with no barrier, which may be too easy, the precursor alone first goes on depositing at 175 °C in rev-vdW-DF2. Only bare C atoms and chains become graphite, so any other fragments can jam the face, and delay that by over 100 K.", "rev-vdW-DF2": 448.0, "r²SCAN+rVV10": 473.0, "optB88-vdW": 423.0}, {"member": "Rh(C2H4)2Cp", "note": "With shared crowding, 473 K. As the precursor lands, a ligand already lets go of much of its hold on the metal, so its binding includes that, and its first barriers aren't those of the whole molecule. Whether a search finds such a form is partly chance, and can make similar precursors' binding differ by over 2 eV. The precursor's carbon has no sink in the model's main runs, so any that stays shuts the face, and limits the growth by assumption. A lack of deposition by the precursor alone, or a window's upper end, is therefore no sign that it's stable. In the other limit, if its carbon can also become graphite with no barrier, which may be too easy, the precursor alone first goes on depositing at 225 °C in rev-vdW-DF2. Only bare C atoms and chains become graphite, so any other fragments can jam the face, and delay that by over 100 K. Near or below the simulated amounts of C*, DFT's layers rebuild the face or react, so their saturation is unsure, and a real face may go on reacting.", "rev-vdW-DF2": 498.0, "r²SCAN+rVV10": 523.0, "optB88-vdW": 448.0, "RPBE": 473.0}, {"member": "Rh(CH2CHCH2)(CO)2", "note": "With shared crowding, 498 K. The precursor's carbon has no sink in the model's main runs, so any that stays shuts the face, and limits the growth by assumption. A lack of deposition by the precursor alone, or a window's upper end, is therefore no sign that it's stable. In the other limit, if its carbon can also become graphite with no barrier, which may be too easy, the precursor alone first goes on depositing at 175 °C in rev-vdW-DF2. Only bare C atoms and chains become graphite, so any other fragments can jam the face, and delay that by over 100 K. Near or below the simulated amounts of C*, DFT's layers rebuild the face or react, so their saturation is unsure, and a real face may go on reacting.", "rev-vdW-DF2": 448.0, "r²SCAN+rVV10": 448.0, "optB88-vdW": 448.0, "RPBE": 473.0}, {"member": "Rh(CH2CHCH2)3", "note": "With shared crowding, 498 K. As the precursor lands, a ligand already lets go of much of its hold on the metal, so its binding includes that, and its first barriers aren't those of the whole molecule. Whether a search finds such a form is partly chance, and can make similar precursors' binding differ by over 2 eV. The precursor's carbon has no sink in the model's main runs, so any that stays shuts the face, and limits the growth by assumption. A lack of deposition by the precursor alone, or a window's upper end, is therefore no sign that it's stable. In the other limit, if its carbon can also become graphite with no barrier, which may be too easy, the precursor alone first goes on depositing at 200 °C in rev-vdW-DF2. Only bare C atoms and chains become graphite, so any other fragments can jam the face, and delay that by over 100 K. Near or below the simulated amounts of C*, DFT's layers rebuild the face or react, so their saturation is unsure, and a real face may go on reacting.", "rev-vdW-DF2": 473.0, "r²SCAN+rVV10": 473.0, "optB88-vdW": 473.0, "RPBE": 473.0}, {"member": "Rh(CH2CHCHCH2)Cp", "note": "As the precursor lands, a ligand already lets go of much of its hold on the metal, so its binding includes that, and its first barriers aren't those of the whole molecule. Whether a search finds such a form is partly chance, and can make similar precursors' binding differ by over 2 eV. The precursor's carbon has no sink in the model's main runs, so any that stays shuts the face, and limits the growth by assumption. A lack of deposition by the precursor alone, or a window's upper end, is therefore no sign that it's stable. In the other limit, if its carbon can also become graphite with no barrier, which may be too easy, the precursor alone first goes on depositing at 275 °C in rev-vdW-DF2. Only bare C atoms and chains become graphite, so any other fragments can jam the face, and delay that by over 100 K. Near or below the simulated amounts of C*, DFT's layers rebuild the face or react, so their saturation is unsure, and a real face may go on reacting.", "rev-vdW-DF2": 548.0, "r²SCAN+rVV10": 623.0, "optB88-vdW": 473.0, "RPBE": 473.0}, {"member": "Rh(EtCp)(chd)", "note": "No temperature can be given in RPBE. With shared crowding, 573 K. The precursor's carbon has no sink in the model's main runs, so any that stays shuts the face, and limits the growth by assumption. A lack of deposition by the precursor alone, or a window's upper end, is therefore no sign that it's stable. In the other limit, if its carbon can also become graphite with no barrier, which may be too easy, the precursor alone first goes on depositing at 275 °C in rev-vdW-DF2. Only bare C atoms and chains become graphite, so any other fragments can jam the face, and delay that by over 100 K.", "rev-vdW-DF2": 548.0, "r²SCAN+rVV10": 598.0, "optB88-vdW": 548.0}, {"member": "Rh(EtCp)(cod)", "note": "No temperature can be given in RPBE. With shared crowding, 573 K. The precursor's carbon has no sink in the model's main runs, so any that stays shuts the face, and limits the growth by assumption. A lack of deposition by the precursor alone, or a window's upper end, is therefore no sign that it's stable. In the other limit, if its carbon can also become graphite with no barrier, which may be too easy, the precursor alone first goes on depositing at 275 °C in rev-vdW-DF2. Only bare C atoms and chains become graphite, so any other fragments can jam the face, and delay that by over 100 K.", "rev-vdW-DF2": 548.0, "r²SCAN+rVV10": 598.0, "optB88-vdW": 548.0}, {"member": "Rh(MeCp)(chd)", "note": "No temperature can be given in RPBE. The precursor's carbon has no sink in the model's main runs, so any that stays shuts the face, and limits the growth by assumption. A lack of deposition by the precursor alone, or a window's upper end, is therefore no sign that it's stable. In the other limit, if its carbon can also become graphite with no barrier, which may be too easy, the precursor alone first goes on depositing at 275 °C in rev-vdW-DF2. Only bare C atoms and chains become graphite, so any other fragments can jam the face, and delay that by over 100 K.", "rev-vdW-DF2": 548.0, "r²SCAN+rVV10": 573.0, "optB88-vdW": 548.0}, {"member": "Rh(acac)(CO)2", "note": "The precursor's carbon has no sink in the model's main runs, so any that stays shuts the face, and limits the growth by assumption. A lack of deposition by the precursor alone, or a window's upper end, is therefore no sign that it's stable. Only bare C atoms and chains become graphite, so any other fragments can jam the face, and delay that by over 100 K. Near or below the simulated amounts of C*, DFT's layers rebuild the face or react, so their saturation is unsure, and a real face may go on reacting.", "rev-vdW-DF2": 398.0, "r²SCAN+rVV10": 448.0, "optB88-vdW": 448.0, "RPBE": 398.0}, {"member": "Rh(acac)(cod)", "note": "No temperature can be given in RPBE. The precursor's carbon has no sink in the model's main runs, so any that stays shuts the face, and limits the growth by assumption. A lack of deposition by the precursor alone, or a window's upper end, is therefore no sign that it's stable. In the other limit, if its carbon can also become graphite with no barrier, which may be too easy, the precursor alone first goes on depositing at 275 °C in rev-vdW-DF2. Only bare C atoms and chains become graphite, so any other fragments can jam the face, and delay that by over 100 K.", "rev-vdW-DF2": 548.0, "r²SCAN+rVV10": 598.0, "optB88-vdW": 548.0}, {"member": "Rh(acac)3", "note": "No temperature can be given in RPBE. The precursor's carbon has no sink in the model's main runs, so any that stays shuts the face, and limits the growth by assumption. A lack of deposition by the precursor alone, or a window's upper end, is therefore no sign that it's stable. In the other limit, if its carbon can also become graphite with no barrier, which may be too easy, the precursor alone first goes on depositing at 225 °C in rev-vdW-DF2. Only bare C atoms and chains become graphite, so any other fragments can jam the face, and delay that by over 100 K.", "rev-vdW-DF2": 498.0, "r²SCAN+rVV10": 523.0, "optB88-vdW": 473.0}, {"member": "Rh(cod)Cp", "note": "No temperature can be given in RPBE. The precursor's carbon has no sink in the model's main runs, so any that stays shuts the face, and limits the growth by assumption. A lack of deposition by the precursor alone, or a window's upper end, is therefore no sign that it's stable. In the other limit, if its carbon can also become graphite with no barrier, which may be too easy, the precursor alone first goes on depositing at 275 °C in rev-vdW-DF2. Only bare C atoms and chains become graphite, so any other fragments can jam the face, and delay that by over 100 K.", "rev-vdW-DF2": 548.0, "r²SCAN+rVV10": 598.0, "optB88-vdW": 573.0}, {"member": "Rh(hfac)(CO)2", "note": "No temperature can be given in rev-vdW-DF2, r²SCAN+rVV10, optB88-vdW and RPBE. The precursor's carbon has no sink in the model's main runs, so any that stays shuts the face, and limits the growth by assumption. A lack of deposition by the precursor alone, or a window's upper end, is therefore no sign that it's stable. In the other limit, if its carbon can also become graphite with no barrier, which may be too easy, the precursor alone still stops up to 650 °C in rev-vdW-DF2. Other residues, or fragments that don't reach bare C, can still shut the face, so that is no sign of stability either."}, {"member": "RhCp(CO)2", "note": "As the precursor lands, a ligand already lets go of much of its hold on the metal, so its binding includes that, and its first barriers aren't those of the whole molecule. Whether a search finds such a form is partly chance, and can make similar precursors' binding differ by over 2 eV. The precursor's carbon has no sink in the model's main runs, so any that stays shuts the face, and limits the growth by assumption. A lack of deposition by the precursor alone, or a window's upper end, is therefore no sign that it's stable. In the other limit, if its carbon can also become graphite with no barrier, which may be too easy, the precursor alone first goes on depositing at 250 °C in rev-vdW-DF2. Only bare C atoms and chains become graphite, so any other fragments can jam the face, and delay that by over 100 K. Near or below the simulated amounts of C*, DFT's layers rebuild the face or react, so their saturation is unsure, and a real face may go on reacting.", "rev-vdW-DF2": 523.0, "r²SCAN+rVV10": 548.0, "optB88-vdW": 498.0, "RPBE": 498.0}, {"member": "[RhCl(CO)2]2", "note": "Its outcome depends on steps whose tops weren't found. The precursor's carbon has no sink in the model's main runs, so any that stays shuts the face, and limits the growth by assumption. A lack of deposition by the precursor alone, or a window's upper end, is therefore no sign that it's stable. In the other limit, if its carbon can also become graphite with no barrier, which may be too easy, the precursor alone first goes on depositing at 200 °C in rev-vdW-DF2. Only bare C atoms and chains become graphite, so any other fragments can jam the face, and delay that by over 100 K. RhCl3 (which is assumed to be as volatile as RhI3) leaves as fast as its vapour pressure in the model allows at 475 to 575 °C in rev-vdW-DF2; 550 to 650 °C in r²SCAN+rVV10; 525 to 650 °C in optB88-vdW. That rate is an upper bound, and the pressure can be several powers of ten off, so any etching, onset or end of growth there is unsure.", "rev-vdW-DF2": 473.0, "r²SCAN+rVV10": 548.0, "optB88-vdW": 473.0, "RPBE": 448.0}], "agreement": {"margin": 25.0, "all methods but RPBE": {"on_each_member's_sign": {"agree": 14, "disagree": 0}, "on_each_pair's_order": {"agree": 39, "disagree": 1, "too_close_to_tell": 51}}, "all methods": {"on_each_member's_sign": {"agree": 14, "disagree": 0}, "on_each_pair's_order": {"agree": 38, "disagree": 1, "too_close_to_tell": 52}}, "r²SCAN+rVV10 against rev-vdW-DF2": {"on_each_member's_sign": {"agree": 14, "disagree": 0}, "on_each_pair's_order": {"agree": 52, "disagree": 0, "too_close_to_tell": 39}, "mean_difference": 37.5, "mean_absolute_difference_as_percent_of_the_mean_size": 7.4, "mean_absolute_difference_in_changes_between_members_as_percent_of_their_mean_size": 48.3}, "optB88-vdW against rev-vdW-DF2": {"on_each_member's_sign": {"agree": 14, "disagree": 0}, "on_each_pair's_order": {"agree": 40, "disagree": 0, "too_close_to_tell": 51}, "mean_difference": -8.93, "mean_absolute_difference_as_percent_of_the_mean_size": 3.9, "mean_absolute_difference_in_changes_between_members_as_percent_of_their_mean_size": 59.2}, "RPBE against rev-vdW-DF2": {"on_each_member's_sign": {"agree": 7, "disagree": 0}, "on_each_pair's_order": {"agree": 7, "disagree": 0, "too_close_to_tell": 14}, "mean_difference": -17.9, "mean_absolute_difference_as_percent_of_the_mean_size": 5.2, "mean_absolute_difference_in_changes_between_members_as_percent_of_their_mean_size": 60.0}}}, {"quantity": "the width of the film's window of self-limited growth up to 400 °C, in K (25 for each temperature in it)", "methods_and_checks": ["Our own mean-field simulations of thermal ALD on one face of the film, every 25 °C from 50 to 650 °C, with rate constants from plane-wave DFT: rev-vdW-DF2's structures and vibrations, and each functional's single points. Doses are 10 Pa of the precursor for 2 s and 100 Pa of each co-reactant for 10 s. optB88-vdW is close kin to rev-vdW-DF2, and RPBE has no dispersion, which can give a molecule a false barrier to landing. The model has only the film's own surface and buries free carbon only where a quantity says so, so it can miss the decomposition that ends a real window. It assumes that by-products never return, so that an uphill cycle can run, that a dose of Si or B limits itself, and that just one layer of a compound film can react in a cycle, and mixes freely. It also assumes that H and a co-reactant's own species don't crowd the precursor's, though in DFT's layers they do. Many windows rest on that, so a note gives rev-vdW-DF2's value with shared crowding where it differs. Each cycle has its own list of steps, whose choice can change a carbon-bearing precursor's growth hundreds of times, and decide whether there is any. A full layer can jam, since a step's products need their whole size in it, which can give a false lack of growth. Growth can be very sensitive to those sizes: making one residue 7% smaller cut one cycle's a hundredfold, and giving fragments that differ only in H their own sizes, in place of one, moved some onsets by over 200 K, in several functionals alike. Growth counts as the film's where it's near its composition, the precursor doesn't go on depositing with its residues, and no one foreign solid stays favoured, with over one atom a nm² of its foreign elements on the face, through all the doses (in unlimited growth, the precursor's) of the last cycle, or of most of the last ones where they swing. One usually is after some dose, so a real film may be impure. Growth doesn't count as self-limited where a longer dose of the precursor, or of a co-reactant with Al or Zn, was found to raise the deposit steeply, to several layers. All four functionals put every checked deposition from a halide, a carbonyl or RuO4 too far uphill, by about half of its enthalpy's mean size, so a lack of growth, or etching, may be false even where they agree. This model missed our pass mark against published processes (70% of each outcome right, and temperatures within 50 K, better than guessing their median and 75% in order). So did an earlier version, whose cases guided its changes. It ran at its own doses, on flat faces, and is fitted to no case, but wasn't built blind to any. Growth counted, self-limited or not, at any temperature that the paper tried, unless one foreign solid stayed favoured. The figures are rev-vdW-DF2's. Its new cases are too few for a pass. Of 6 processes that grew the metal, it grew it in 3, but all of those are just old cases with one more dose. In 6 that grew an oxide or a nitride, it grew no metal, but nothing else either. For 7 precursors, its temperatures of decomposition were a mean 219 K from the published ones (42% of the absolute temperature; +162 K with its sign), or 120 K (23%; +40 K) if their carbon can become graphite, against 85 K for guessing their median. Many of the published ones are only upper bounds, and one is disputed. On the old cases, which are no test of the changes, it grew the metal in 19 of the 24 that did (RPBE in 4, and rev-vdW-DF2 in 2 if every adsorbate crowds every other), and wrongly in 3 of the 11 that didn't. It was off by 78 K (16%; +58 K) in 18 lowest reported temperatures of growth, against 47 K for guessing, and by 267 K (50%; +255 K) in 8 of decomposition, or 126 K (24%; +37 K) with graphite, against 86 K. Temperatures outside 50 to 650 °C count as those ends, and without graphite 9 of the 15 precursors didn't decompose below 650 °C. Most of the processes that grew the metal burn the ligands of Ru, Rh or Ir, and none confirms the model's growth from a chloride, or of a silicide or an aluminide. The model also missed our pass mark on published processes for Co, Cu, Ni, Pt, W and four nitrides, with no silicide or aluminide among them. They were listed beforehand, but the model was then changed after runs on closely related cycles, and a few weren't calculated. In rev-vdW-DF2 it grew the metal in 13 of 15 that did (7 if every adsorbate crowds every other, and 4 in RPBE), though two of those were only a Cu precursor's own decomposition. The count stayed at 13 until more of nitrogen's steps were added, which made it 14, but that came after these results had been seen, so the gain is no test. It grew the metal in just 2 of 12 more that had been set aside as poorer tests. It grew a conducting nitride in 2 of 10 that did, and only from 450 °C. Of 28 that gave an oxide, another nitride or nothing, it wrongly grew the conductor in 11 (4 with that crowding), and nothing in 14. With O₂ or O₃ as the only co-reactant, all 12 processes of Co, Cu, Ni and W really gave oxides, but it gave the metal in 7. It was off by a mean 122 K (23% of the absolute temperature; +89 K with its sign) in 11 lowest reported temperatures of growth, most of all on the nitrides, against 79 K for guessing their median. In 11 temperatures of decomposition, many only bounds and none on Cu or Ni, it was off by 264 K (51%; +264 K), or 135 K (26%; +84 K) with graphite, against 66 K. Those figures count as 650 °C the 2 that didn't grow below that, and the 7 that didn't decompose (1 with graphite)."], "members": [{"member": "Rh(C2H4)2(acac)", "note": "The precursor's carbon has no sink in the model's main runs, so any that stays shuts the face, and limits the growth by assumption. A lack of deposition by the precursor alone, or a window's upper end, is therefore no sign that it's stable. In the other limit, if its carbon can also become graphite with no barrier, which may be too easy, the precursor alone first goes on depositing at 175 °C in rev-vdW-DF2. Only bare C atoms and chains become graphite, so any other fragments can jam the face, and delay that by over 100 K. Near or below the simulated amounts of N*, DFT's layers rebuild the face or react, so their saturation is unsure, and a real face may go on reacting.", "rev-vdW-DF2": 0.0, "r²SCAN+rVV10": 0.0, "optB88-vdW": 0.0, "RPBE": 0.0}, {"member": "Rh(C2H4)2Cp", "note": "As the precursor lands, a ligand already lets go of much of its hold on the metal, so its binding includes that, and its first barriers aren't those of the whole molecule. Whether a search finds such a form is partly chance, and can make similar precursors' binding differ by over 2 eV. The precursor's carbon has no sink in the model's main runs, so any that stays shuts the face, and limits the growth by assumption. A lack of deposition by the precursor alone, or a window's upper end, is therefore no sign that it's stable. In the other limit, if its carbon can also become graphite with no barrier, which may be too easy, the precursor alone first goes on depositing at 225 °C in rev-vdW-DF2. Only bare C atoms and chains become graphite, so any other fragments can jam the face, and delay that by over 100 K. Near or below the simulated amounts of C* and N*, DFT's layers rebuild the face or react, so their saturation is unsure, and a real face may go on reacting.", "rev-vdW-DF2": 0.0, "r²SCAN+rVV10": 0.0, "optB88-vdW": 0.0, "RPBE": 0.0}, {"member": "Rh(CH2CHCH2)(CO)2", "note": "The precursor's carbon has no sink in the model's main runs, so any that stays shuts the face, and limits the growth by assumption. A lack of deposition by the precursor alone, or a window's upper end, is therefore no sign that it's stable. In the other limit, if its carbon can also become graphite with no barrier, which may be too easy, the precursor alone first goes on depositing at 175 °C in rev-vdW-DF2. Only bare C atoms and chains become graphite, so any other fragments can jam the face, and delay that by over 100 K. Near or below the simulated amounts of C* and N*, DFT's layers rebuild the face or react, so their saturation is unsure, and a real face may go on reacting.", "rev-vdW-DF2": 0.0, "r²SCAN+rVV10": 0.0, "optB88-vdW": 0.0, "RPBE": 0.0}, {"member": "Rh(CH2CHCH2)3", "note": "As the precursor lands, a ligand already lets go of much of its hold on the metal, so its binding includes that, and its first barriers aren't those of the whole molecule. Whether a search finds such a form is partly chance, and can make similar precursors' binding differ by over 2 eV. The precursor's carbon has no sink in the model's main runs, so any that stays shuts the face, and limits the growth by assumption. A lack of deposition by the precursor alone, or a window's upper end, is therefore no sign that it's stable. In the other limit, if its carbon can also become graphite with no barrier, which may be too easy, the precursor alone first goes on depositing at 200 °C in rev-vdW-DF2. Only bare C atoms and chains become graphite, so any other fragments can jam the face, and delay that by over 100 K. Near or below the simulated amounts of C* and N*, DFT's layers rebuild the face or react, so their saturation is unsure, and a real face may go on reacting.", "rev-vdW-DF2": 0.0, "r²SCAN+rVV10": 0.0, "optB88-vdW": 0.0, "RPBE": 0.0}, {"member": "Rh(CH2CHCHCH2)Cp", "note": "As the precursor lands, a ligand already lets go of much of its hold on the metal, so its binding includes that, and its first barriers aren't those of the whole molecule. Whether a search finds such a form is partly chance, and can make similar precursors' binding differ by over 2 eV. The precursor's carbon has no sink in the model's main runs, so any that stays shuts the face, and limits the growth by assumption. A lack of deposition by the precursor alone, or a window's upper end, is therefore no sign that it's stable. In the other limit, if its carbon can also become graphite with no barrier, which may be too easy, the precursor alone first goes on depositing at 275 °C in rev-vdW-DF2. Only bare C atoms and chains become graphite, so any other fragments can jam the face, and delay that by over 100 K. Near or below the simulated amounts of C* and N*, DFT's layers rebuild the face or react, so their saturation is unsure, and a real face may go on reacting.", "rev-vdW-DF2": 0.0, "r²SCAN+rVV10": 0.0, "optB88-vdW": 0.0, "RPBE": 0.0}, {"member": "Rh(EtCp)(chd)", "note": "The precursor's carbon has no sink in the model's main runs, so any that stays shuts the face, and limits the growth by assumption. A lack of deposition by the precursor alone, or a window's upper end, is therefore no sign that it's stable. In the other limit, if its carbon can also become graphite with no barrier, which may be too easy, the precursor alone first goes on depositing at 275 °C in rev-vdW-DF2. Only bare C atoms and chains become graphite, so any other fragments can jam the face, and delay that by over 100 K. Near or below the simulated amounts of N*, DFT's layers rebuild the face or react, so their saturation is unsure, and a real face may go on reacting.", "rev-vdW-DF2": 0.0, "r²SCAN+rVV10": 0.0, "optB88-vdW": 0.0, "RPBE": 0.0}, {"member": "Rh(EtCp)(cod)", "note": "The precursor's carbon has no sink in the model's main runs, so any that stays shuts the face, and limits the growth by assumption. A lack of deposition by the precursor alone, or a window's upper end, is therefore no sign that it's stable. In the other limit, if its carbon can also become graphite with no barrier, which may be too easy, the precursor alone first goes on depositing at 275 °C in rev-vdW-DF2. Only bare C atoms and chains become graphite, so any other fragments can jam the face, and delay that by over 100 K. At 500 °C in optB88-vdW the cycles don't settle, but swing, and their mean is given. Such swings need the model's uniform layer, and may not be real. Near or below the simulated amounts of N*, DFT's layers rebuild the face or react, so their saturation is unsure, and a real face may go on reacting.", "rev-vdW-DF2": 0.0, "r²SCAN+rVV10": 0.0, "optB88-vdW": 0.0, "RPBE": 0.0}, {"member": "Rh(MeCp)(chd)", "note": "The precursor's carbon has no sink in the model's main runs, so any that stays shuts the face, and limits the growth by assumption. A lack of deposition by the precursor alone, or a window's upper end, is therefore no sign that it's stable. In the other limit, if its carbon can also become graphite with no barrier, which may be too easy, the precursor alone first goes on depositing at 275 °C in rev-vdW-DF2. Only bare C atoms and chains become graphite, so any other fragments can jam the face, and delay that by over 100 K. Near or below the simulated amounts of N*, DFT's layers rebuild the face or react, so their saturation is unsure, and a real face may go on reacting.", "rev-vdW-DF2": 0.0, "r²SCAN+rVV10": 0.0, "optB88-vdW": 0.0, "RPBE": 0.0}, {"member": "Rh(acac)(CO)2", "note": "The precursor's carbon has no sink in the model's main runs, so any that stays shuts the face, and limits the growth by assumption. A lack of deposition by the precursor alone, or a window's upper end, is therefore no sign that it's stable. Only bare C atoms and chains become graphite, so any other fragments can jam the face, and delay that by over 100 K. Near or below the simulated amounts of C* and N*, DFT's layers rebuild the face or react, so their saturation is unsure, and a real face may go on reacting.", "rev-vdW-DF2": 0.0, "r²SCAN+rVV10": 0.0, "optB88-vdW": 0.0, "RPBE": 0.0}, {"member": "Rh(acac)(cod)", "note": "The precursor's carbon has no sink in the model's main runs, so any that stays shuts the face, and limits the growth by assumption. A lack of deposition by the precursor alone, or a window's upper end, is therefore no sign that it's stable. In the other limit, if its carbon can also become graphite with no barrier, which may be too easy, the precursor alone first goes on depositing at 275 °C in rev-vdW-DF2. Only bare C atoms and chains become graphite, so any other fragments can jam the face, and delay that by over 100 K. At 400 °C in optB88-vdW the cycles don't settle, but swing, and their mean is given. Such swings need the model's uniform layer, and may not be real. Near or below the simulated amounts of N*, DFT's layers rebuild the face or react, so their saturation is unsure, and a real face may go on reacting.", "rev-vdW-DF2": 0.0, "r²SCAN+rVV10": 0.0, "optB88-vdW": 0.0, "RPBE": 0.0}, {"member": "Rh(acac)3", "note": "The precursor's carbon has no sink in the model's main runs, so any that stays shuts the face, and limits the growth by assumption. A lack of deposition by the precursor alone, or a window's upper end, is therefore no sign that it's stable. In the other limit, if its carbon can also become graphite with no barrier, which may be too easy, the precursor alone first goes on depositing at 225 °C in rev-vdW-DF2. Only bare C atoms and chains become graphite, so any other fragments can jam the face, and delay that by over 100 K. Near or below the simulated amounts of N*, DFT's layers rebuild the face or react, so their saturation is unsure, and a real face may go on reacting.", "rev-vdW-DF2": 0.0, "r²SCAN+rVV10": 0.0, "optB88-vdW": 0.0, "RPBE": 0.0}, {"member": "Rh(cod)Cp", "note": "The precursor's carbon has no sink in the model's main runs, so any that stays shuts the face, and limits the growth by assumption. A lack of deposition by the precursor alone, or a window's upper end, is therefore no sign that it's stable. In the other limit, if its carbon can also become graphite with no barrier, which may be too easy, the precursor alone first goes on depositing at 275 °C in rev-vdW-DF2. Only bare C atoms and chains become graphite, so any other fragments can jam the face, and delay that by over 100 K. Near or below the simulated amounts of N*, DFT's layers rebuild the face or react, so their saturation is unsure, and a real face may go on reacting.", "rev-vdW-DF2": 0.0, "r²SCAN+rVV10": 0.0, "optB88-vdW": 0.0, "RPBE": 0.0}, {"member": "Rh(hfac)(CO)2", "note": "The precursor's carbon has no sink in the model's main runs, so any that stays shuts the face, and limits the growth by assumption. A lack of deposition by the precursor alone, or a window's upper end, is therefore no sign that it's stable. In the other limit, if its carbon can also become graphite with no barrier, which may be too easy, the precursor alone still stops up to 650 °C in rev-vdW-DF2. Other residues, or fragments that don't reach bare C, can still shut the face, so that is no sign of stability either. At 400 °C in optB88-vdW the cycles don't settle, but swing, and their mean is given. Such swings need the model's uniform layer, and may not be real. Near or below the simulated amounts of N*, DFT's layers rebuild the face or react, so their saturation is unsure, and a real face may go on reacting.", "rev-vdW-DF2": 0.0, "r²SCAN+rVV10": 0.0, "optB88-vdW": 0.0, "RPBE": 0.0}, {"member": "RhCp(CO)2", "note": "As the precursor lands, a ligand already lets go of much of its hold on the metal, so its binding includes that, and its first barriers aren't those of the whole molecule. Whether a search finds such a form is partly chance, and can make similar precursors' binding differ by over 2 eV. The precursor's carbon has no sink in the model's main runs, so any that stays shuts the face, and limits the growth by assumption. A lack of deposition by the precursor alone, or a window's upper end, is therefore no sign that it's stable. In the other limit, if its carbon can also become graphite with no barrier, which may be too easy, the precursor alone first goes on depositing at 250 °C in rev-vdW-DF2. Only bare C atoms and chains become graphite, so any other fragments can jam the face, and delay that by over 100 K. Near or below the simulated amounts of C* and N*, DFT's layers rebuild the face or react, so their saturation is unsure, and a real face may go on reacting.", "rev-vdW-DF2": 0.0, "r²SCAN+rVV10": 0.0, "optB88-vdW": 0.0, "RPBE": 0.0}, {"member": "[RhCl(CO)2]2", "note": "With shared crowding, 0 K. Its outcome depends on steps whose tops weren't found. The precursor's carbon has no sink in the model's main runs, so any that stays shuts the face, and limits the growth by assumption. A lack of deposition by the precursor alone, or a window's upper end, is therefore no sign that it's stable. In the other limit, if its carbon can also become graphite with no barrier, which may be too easy, the precursor alone first goes on depositing at 200 °C in rev-vdW-DF2. Only bare C atoms and chains become graphite, so any other fragments can jam the face, and delay that by over 100 K. RhCl3 (which is assumed to be as volatile as RhI3) leaves as fast as its vapour pressure in the model allows at 475 to 575 °C in rev-vdW-DF2; 550 to 650 °C in r²SCAN+rVV10; 525 to 650 °C in optB88-vdW. That rate is an upper bound, and the pressure can be several powers of ten off, so any etching, onset or end of growth there is unsure. Near or below the simulated amounts of N*, DFT's layers rebuild the face or react, so their saturation is unsure, and a real face may go on reacting.", "RPBE": 0.0}, {"member": "[RhCl(PF3)2]2", "note": "With shared crowding, 0 K. Its outcome depends on steps whose tops weren't found. Near or below the simulated amounts of N*, DFT's layers rebuild the face or react, so their saturation is unsure, and a real face may go on reacting.", "r²SCAN+rVV10": 250.0}]}]}